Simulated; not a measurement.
{"property": "segregation of a dopant, solute or vacancy to a planar fault", "host": "SiC", "host_structure": "zinc-blende", "fault": "coherent twin boundary on (1 1 1)", "guest": "Ti on a site of Si, neutral", "series": ["Guests on sites of Si at the coherent twin boundary on (1 1 1) in zinc-blende SiC"], "definition": "A segregation energy is that of the cell with the guest at a site, less that with it at the reference, 8.5 Å from the fault's middle. A negative one means that the fault binds the guest. The twin is a rotated one, which keeps the crystal's polarity. The record is for this charge alone, which needn't be the stable one.", "method": "r²SCAN, with plane waves and PAW, in a fixed periodic cell of 336 sites, in which the faults lie 18 Å apart and the guest 10.7 Å from its images. The learned potential PET-MAD, which knows no charge, relaxed 24 starts, with the guest or its neighbours pushed off each site. r²SCAN relaxed every atom, from each ideal site, shaken and without symmetry. The plane waves faded out smoothly about a cutoff of 390 eV, with Gaussian smearing of 0.01 eV, and energies are taken to zero width. The k-mesh was 2×2×1, shifted off Γ. The DFT code's search for lower electronic states ran on each final structure, and included magnetic ones. HSE06 and PBEsol repeated the main sites as single points on r²SCAN's structures, at 390 and 390 eV. The structures were scaled by 1.000 for PBEsol, which brings the pure host to that functional's own volume. There is no spin–orbit coupling, and no vibration or temperature. Neighbours are listed out to 2.30 Å, or to 1.22 times the nearest one's distance if that is more.", "known_errors": "No segregation energy has been checked against a measurement. Wider or longer cells moved ten guests' energies by 0.003 eV (3%) on average, and at most by 0.019. A search with about three times the starts, and harder shakes, changed one of 32 cases drawn at random by over 0.01 eV: an interstitial H, by 0.08. None of those guests had a lone pair.", "segregation_energy_on_the_site_nearest_the_fault's_middle_eV": {"r2SCAN": 0.014, "HSE06": 0.005, "PBEsol": 0.024}, "agreement": "A method is within 0.01 of zero, so the sign is unsure. They span 0.019, or 133% of their mean size.", "lowest_site_near_the_fault": {"height_ang": 1.57, "segregation_energy_eV": {"r2SCAN": -0.08, "HSE06": -0.078, "PBEsol": -0.051}}, "sites": [{"height_ang": -0.95, "segregation_energy_eV": {"r2SCAN": 0.014, "HSE06": 0.005, "PBEsol": 0.024}, "r2SCAN": {"without_the_guest": {"stacking": "hexagonal", "neighbours_ang": "3 C at 1.888, 1 C at 1.893", "bader_charge_e": 2.88}, "neighbours_ang": "1 C at 1.995, 3 C at 2.002", "move_off_the_site_ang": 0.0, "bader_charge_e": 1.82, "gap_on_a_mesh_that_misses_the_band_edges_eV": 2.26}}, {"height_ang": 1.57, "segregation_energy_eV": {"r2SCAN": -0.08, "HSE06": -0.078, "PBEsol": -0.051}, "r2SCAN": {"without_the_guest": {"stacking": "cubic", "neighbours_ang": "4 C at 1.885", "bader_charge_e": 2.9}, "neighbours_ang": "3 C at 2.002, 1 C at 2.020", "move_off_the_site_ang": 0.05, "bader_charge_e": 1.84, "gap_on_a_mesh_that_misses_the_band_edges_eV": 2.29}}, {"height_ang": -3.47, "segregation_energy_eV": {"r2SCAN": -0.002}, "r2SCAN": {"without_the_guest": {"stacking": "cubic", "neighbours_ang": "4 C at 1.886", "bader_charge_e": 2.89}, "neighbours_ang": "4 C at 2.001", "move_off_the_site_ang": 0.0, "bader_charge_e": 1.82, "gap_on_a_mesh_that_misses_the_band_edges_eV": 2.26}}, {"height_ang": 4.09, "segregation_energy_eV": {"r2SCAN": 0.013}, "r2SCAN": {"without_the_guest": {"stacking": "cubic", "neighbours_ang": "4 C at 1.886", "bader_charge_e": 2.89}, "neighbours_ang": "4 C at 2.001", "move_off_the_site_ang": 0.0, "bader_charge_e": 1.82, "gap_on_a_mesh_that_misses_the_band_edges_eV": 2.27}}, {"height_ang": 6.6, "segregation_energy_eV": {"r2SCAN": 0.003}, "r2SCAN": {"without_the_guest": {"stacking": "cubic", "neighbours_ang": "4 C at 1.886", "bader_charge_e": 2.89}, "neighbours_ang": "3 C at 1.999, 1 C at 2.004", "move_off_the_site_ang": 0.0, "bader_charge_e": 1.82, "gap_on_a_mesh_that_misses_the_band_edges_eV": 2.26}}, {"height_ang": -8.5, "role": "the reference", "stands_at_eV": 0.0, "r2SCAN": {"without_the_guest": {"stacking": "cubic", "neighbours_ang": "4 C at 1.886", "bader_charge_e": 2.89}, "neighbours_ang": "4 C at 2.001", "move_off_the_site_ang": 0.0, "bader_charge_e": 1.82, "gap_on_a_mesh_that_misses_the_band_edges_eV": 2.26}}], "change_in_the_fault's_energy_for_each_percent_of_those_sites_mJ_per_m2": {"about": "It's an estimate for dilute guests spread at random, with no segregation. One part sums the energies on the 4 atomic planes of Si nearest the fault, and is uncertain by about 0.4, from the reference alone. The other is from the fault's own stress, as each per cent changes the lattice by +0.086%, taken as alike along all axes.", "r2SCAN": -0.6, "its_parts": {"from_the_sites": -1.1, "from_the_lattice": 0.5}}, "relaxation_volume_at_the_reference_from_the_cell's_pressure_r2SCAN_ang3": 5.4, "clean_fault_r2SCAN": {"energy_mJ_per_m2": -2.4, "expansion_along_the_normal_ang": 0.007, "volume_for_each_site_ang3": 10.34}, "perfect_crystal_r2SCAN": {"space_group": "F-43m (216)", "unstrained_cell_to_which_the_indices_refer": {"a_ang": 4.356, "b_ang": 4.356, "c_ang": 4.356, "alpha": 90.0, "beta": 90.0, "gamma": 90.0}, "bulk_modulus_at_fixed_shape_and_sites_GPa": 227, "unstrained_gap_eV": 1.72}, "structures_r2SCAN": {"about": "The atoms are those nearest the guest, in Å from it, with z along the fault's normal.", "cell_ang": [[9.241, -5.336, 0.0], [0.0, 10.671, 0.0], [0.0, 0.0, 35.227]], "at_a_height_of_-0.95_ang": ["Ti 0.000 0.000 0.000", "C 0.000 0.000 1.995", "C 1.633 0.943 -0.673", "C 0.000 -1.886 -0.673", "C -1.633 0.943 -0.673", "Si 1.554 2.684 -0.004", "Si 3.101 0.004 -0.004", "Si -1.547 -2.688 -0.004", "Si 1.547 -2.688 -0.004", "Si -3.101 0.004 -0.004", "Si -1.555 2.684 -0.004", "Si 1.552 0.896 2.535", "Si 0.000 -1.792 2.535", "Si -1.552 0.896 2.535", "Si 1.552 0.896 -2.541", "Si 0.000 -1.792 -2.541", "Si -1.552 0.896 -2.541"], "at_the_reference": ["Ti 0.000 0.000 0.000", "C 1.631 0.942 -0.670", "C 0.000 -1.884 -0.670", "C -1.631 0.942 -0.670", "C 0.000 0.000 2.003", "Si 3.100 0.002 -0.003", "Si -1.549 -2.686 -0.003", "Si 1.549 -2.686 -0.003", "Si -3.100 0.002 -0.003", "Si 1.551 2.684 -0.003", "Si -1.552 2.684 -0.003", "Si -1.550 -0.895 2.536", "Si 1.550 -0.895 2.536", "Si 0.000 1.790 2.536", "Si 1.552 0.896 -2.538", "Si 0.000 -1.792 -2.538", "Si -1.552 0.896 -2.538"]}, "run_times": ["r²SCAN relaxation of the perfect crystal, in the DFT code (2 atoms): 8 s on 8 vCPUs (AMD EPYC).", "r²SCAN relaxation of a fault, with single points of it and of the perfect crystal, in the DFT code (28 atoms): 40 s on 16 vCPUs (AMD EPYC).", "a search of a guest's sites and forms on the learned potential PET-MAD (336 atoms): 156 s on 16 vCPUs (Intel Xeon).", "r²SCAN runs of the wide cell without a guest, in the DFT code, 2 runs (336 atoms): 22 to 84 s each on 16 vCPUs (AMD EPYC).", "r²SCAN relaxation and single point of a guest at one site, in the DFT code, 6 runs (336 atoms): 422 to 971 s each on 16 vCPUs (AMD EPYC, Intel Xeon, Intel Xeon 6975P-C).", "HSE06 single points on r²SCAN's structures, in the DFT code (336 atoms): 60 s on one H100.", "PBEsol search for the perfect crystal's volume, in the DFT code (2 atoms): 3 s on 8 vCPUs (AMD EPYC).", "PBEsol single points on r²SCAN's structures, in the DFT code, 3 runs (336 atoms): 187 to 228 s each on 16 vCPUs (Intel Xeon, Intel Xeon 6975P-C)."]}